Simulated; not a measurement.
{"series": "Paramagnetic pairs with As on a site of Si in 4H-SiC, at the charge 0", "what_changes": "its partner (a small v is a vacancy)", "about": "These values are gathered from the members' own records, and the series may have further members that aren't given here. A pair of members is compared in the methods that have both. The methods disagree on it if two put it in opposite orders, each by more than any stated margin, and it's otherwise too close to tell if one is within that margin. Signs are counted likewise. A percentage is null where the mean size is within the margin. Agreement between methods doesn't show that they're right.", "quantities": [{"quantity": "the principal hyperfine coupling of ¹³C, for the shell and along the axis where it's largest in HSE06, in MHz", "methods_and_checks": ["These are calculated by DFT in VASP, in HSE06, a dielectric-dependent PBE0, r²SCAN and PBEsol, all at HSE06's static structure, with no spin–orbit coupling. Even in the hybrids, a small isotropic part can be off by tens of per cent or more for that reason, as each record's tests on radicals show. Each cell has one k-point. For the same spin density a coupling goes as 1/S. Against measured couplings, HSE06's median error in size was 7% for nuclei other than transition-metal guests' own, which passed our check, and 39% for those, which missed it: d³ and d⁵ ions were too small, and the d⁷ and d⁸ ions of Co, Ni and Cu too large."], "members": [{"member": "Be_Si, S = 1/2", "note": "on the hexagonal site of Si and the quasi-cubic site of Si", "HSE06": 174.0, "DD-PBE0": 159.0, "r²SCAN": 209.0, "PBEsol": 123.0}, {"member": "C_i, S = 1/2", "note": "on the hexagonal site of Si", "HSE06": 133.0, "DD-PBE0": 124.0, "r²SCAN": 176.0, "PBEsol": 107.0}, {"member": "Mg_Si, S = 1/2", "note": "on the quasi-cubic site of Si and the quasi-cubic site of Si", "HSE06": 154.0, "DD-PBE0": 137.0, "r²SCAN": 181.0, "PBEsol": 95.6}, {"member": "O_i, S = 1/2", "note": "on the quasi-cubic site of Si; never the lowest charge; its spin is spread widely. In PBEsol this coupling differs between the one k-point and a mesh by 36% of the larger.", "HSE06": 47.4, "DD-PBE0": 46.6, "r²SCAN": 49.6, "PBEsol": 42.6}, {"member": "Si_C, S = 1/2", "note": "on the hexagonal site of C and the quasi-cubic site of Si; never the lowest charge. In PBEsol this coupling differs between the one k-point and a mesh by 11% of the larger.", "HSE06": 118.0, "DD-PBE0": 110.0, "r²SCAN": 127.0, "PBEsol": 88.8}, {"member": "Ti_Si, S = 1/2", "note": "on the hexagonal site of Si and the quasi-cubic site of Si; the PAW file's error in its metal's a is large. In PBEsol this coupling differs between the one k-point and a mesh by 28% of the larger.", "HSE06": -15.9, "DD-PBE0": -14.3, "r²SCAN": -11.2, "PBEsol": -7.84}, {"member": "V_Si, S = 1", "note": "on the hexagonal site of Si and the quasi-cubic site of Si", "HSE06": -16.2, "DD-PBE0": -15.5, "r²SCAN": -13.6, "PBEsol": -14.3}, {"member": "v_C, S = 1/2", "note": "on the hexagonal site of Si and the quasi-cubic site of C", "HSE06": 40.8, "DD-PBE0": 39.9, "r²SCAN": 44.8, "PBEsol": 37.7}], "agreement": {"margin": 1.0, "all methods": {"on_each_member's_sign": {"agree": 8, "disagree": 0}, "on_each_pair's_order": {"agree": 26, "disagree": 1, "too_close_to_tell": 1}}, "DD-PBE0 against HSE06": {"on_each_member's_sign": {"agree": 8, "disagree": 0}, "on_each_pair's_order": {"agree": 27, "disagree": 0, "too_close_to_tell": 1}, "mean_difference": -6.05, "mean_absolute_difference_as_percent_of_the_mean_size": 7.6, "mean_absolute_difference_in_changes_between_members_as_percent_of_their_mean_size": 9.5}, "r²SCAN against HSE06": {"on_each_member's_sign": {"agree": 8, "disagree": 0}, "on_each_pair's_order": {"agree": 27, "disagree": 0, "too_close_to_tell": 1}, "mean_difference": 15.9, "mean_absolute_difference_as_percent_of_the_mean_size": 18.2, "mean_absolute_difference_in_changes_between_members_as_percent_of_their_mean_size": 20.6}, "PBEsol against HSE06": {"on_each_member's_sign": {"agree": 8, "disagree": 0}, "on_each_pair's_order": {"agree": 26, "disagree": 1, "too_close_to_tell": 1}, "mean_difference": -20.3, "mean_absolute_difference_as_percent_of_the_mean_size": 26.1, "mean_absolute_difference_in_changes_between_members_as_percent_of_their_mean_size": 32.8}}}, {"quantity": "the principal hyperfine coupling of ²⁹Si, for the shell and along the axis where it's largest in HSE06, in MHz", "methods_and_checks": ["These are calculated by DFT in VASP, in HSE06, a dielectric-dependent PBE0, r²SCAN and PBEsol, all at HSE06's static structure, with no spin–orbit coupling. Even in the hybrids, a small isotropic part can be off by tens of per cent or more for that reason, as each record's tests on radicals show. Each cell has one k-point. For the same spin density a coupling goes as 1/S. Against measured couplings, HSE06's median error in size was 7% for nuclei other than transition-metal guests' own, which passed our check, and 39% for those, which missed it: d³ and d⁵ ions were too small, and the d⁷ and d⁸ ions of Co, Ni and Cu too large."], "members": [{"member": "Be_Si, S = 1/2", "note": "on the hexagonal site of Si and the quasi-cubic site of Si. In PBEsol this coupling differs between the one k-point and a mesh by 10% of the larger.", "HSE06": 30.7, "DD-PBE0": 27.3, "r²SCAN": 28.9, "PBEsol": 19.4}, {"member": "C_i, S = 1/2", "note": "on the hexagonal site of Si. In PBEsol this coupling differs between the one k-point and a mesh by 20% of the larger.", "HSE06": -42.7, "DD-PBE0": -44.5, "r²SCAN": -43.4, "PBEsol": -49.4}, {"member": "Mg_Si, S = 1/2", "note": "on the quasi-cubic site of Si and the quasi-cubic site of Si", "HSE06": 31.4, "DD-PBE0": 27.4, "r²SCAN": 28.7, "PBEsol": 16.6}, {"member": "O_i, S = 1/2", "note": "on the quasi-cubic site of Si; never the lowest charge; its spin is spread widely. In PBEsol this coupling differs between the one k-point and a mesh by 12% of the larger.", "HSE06": -150.0, "DD-PBE0": -142.0, "r²SCAN": -153.0, "PBEsol": -127.0}, {"member": "Si_C, S = 1/2", "note": "on the hexagonal site of C and the quasi-cubic site of Si; never the lowest charge. In PBEsol this coupling differs between the one k-point and a mesh by 39% of the larger.", "HSE06": -26.8, "DD-PBE0": -26.3, "r²SCAN": -23.9, "PBEsol": -24.6}, {"member": "Ti_Si, S = 1/2", "note": "on the hexagonal site of Si and the quasi-cubic site of Si; the PAW file's error in its metal's a is large. In PBEsol this coupling differs between the one k-point and a mesh by 12% of the larger.", "HSE06": -50.3, "DD-PBE0": -51.8, "r²SCAN": -52.6, "PBEsol": -53.9}, {"member": "V_Si, S = 1", "note": "on the hexagonal site of Si and the quasi-cubic site of Si", "HSE06": -20.0, "DD-PBE0": -21.6, "r²SCAN": -23.2, "PBEsol": -25.0}, {"member": "v_C, S = 1/2", "note": "on the hexagonal site of Si and the quasi-cubic site of C", "HSE06": -522.0, "DD-PBE0": -498.0, "r²SCAN": -555.0, "PBEsol": -445.0}], "agreement": {"margin": 1.0, "all methods": {"on_each_member's_sign": {"agree": 8, "disagree": 0}, "on_each_pair's_order": {"agree": 26, "disagree": 0, "too_close_to_tell": 2}}, "DD-PBE0 against HSE06": {"on_each_member's_sign": {"agree": 8, "disagree": 0}, "on_each_pair's_order": {"agree": 27, "disagree": 0, "too_close_to_tell": 1}, "mean_difference": 2.53, "mean_absolute_difference_as_percent_of_the_mean_size": 5.1, "mean_absolute_difference_in_changes_between_members_as_percent_of_their_mean_size": 5.3}, "r²SCAN against HSE06": {"on_each_member's_sign": {"agree": 8, "disagree": 0}, "on_each_pair's_order": {"agree": 26, "disagree": 0, "too_close_to_tell": 2}, "mean_difference": -5.47, "mean_absolute_difference_as_percent_of_the_mean_size": 5.7, "mean_absolute_difference_in_changes_between_members_as_percent_of_their_mean_size": 5.5}, "PBEsol against HSE06": {"on_each_member's_sign": {"agree": 8, "disagree": 0}, "on_each_pair's_order": {"agree": 26, "disagree": 0, "too_close_to_tell": 2}, "mean_difference": 7.6, "mean_absolute_difference_as_percent_of_the_mean_size": 16.4, "mean_absolute_difference_in_changes_between_members_as_percent_of_their_mean_size": 17.2}}}]}